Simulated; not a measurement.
{"series": "Single impacts of an atom at 25 eV on a free sheet of graphene, along the normal, aimed at a point 0.1 Å from the highest C atom", "what_changes": "the projectile", "about": "These values are gathered from the members' own records, and the series may have further members that aren't given here. A pair of members is compared in the methods that have both. The methods disagree on it if two put it in opposite orders, each by more than any stated margin, and it's otherwise too close to tell if one is within that margin. Signs are counted likewise. A percentage is null where the mean size is within the margin. Agreement between methods doesn't show that they're right.", "quantities": [{"quantity": "the share of its energy that the projectile takes away, in %", "methods_and_checks": [{"for": ["H", "F", "Cl"], "about": "Each value is from one trajectory of a neutral atom into a slab at rest, by Born–Oppenheimer dynamics in VASP in the functional that is named. It hasn't been checked against measurements. The periodic cells are small, which can change what leaves and the damage. Such cells were tested against much larger ones with Ar, on a learned potential. Where either cell lost an atom off its top, both lost as many in about 70%. The counts of broken bonds differed by 28% of their mean. Bonds are judged by distance."}, {"for": ["Ne", "Ar", "Kr", "Xe"], "about": "Each value is from one trajectory of a neutral atom into a slab at rest, by Born–Oppenheimer dynamics in VASP in the functional that is named. In r²SCAN this method passed our check against measured scattering and trapping of noble gases on graphite, which doesn't test damage or sputtering. The periodic cells are small, which can change what leaves and the damage. Such cells were tested against much larger ones with Ar, on a learned potential. Where either cell lost an atom off its top, both lost as many in about 70%. The counts of broken bonds differed by 28% of their mean. Bonds are judged by distance."}], "members": [{"member": "H", "note": "In r²SCAN: The H is reflected, and keeps 18.63 eV (74.5% of its energy). Nothing else leaves within 77 fs. No bond is left broken or new. Its own record lists a doubt.", "r²SCAN": 74.5}, {"member": "F", "note": "In r²SCAN: The F is reflected, but lacks 0.81 eV along the normal to get away, and so would fall back, which wasn't followed. Nothing else leaves within 179 fs. No bond is left broken or new. Its own record lists a doubt.", "r²SCAN": 0.0}, {"member": "Ne", "note": "In r²SCAN: The Ne is reflected, and keeps 1.78 eV (7.1% of its energy). Nothing else leaves within 131 fs. No bond is left broken or new.", "r²SCAN": 7.1}, {"member": "Cl", "note": "In r²SCAN: The Cl is reflected, and keeps 0.91 eV (3.6% of its energy). Nothing else leaves within 344 fs. No bond is left broken or new.", "r²SCAN": 3.6}, {"member": "Ar", "note": "In r²SCAN: The Ar is reflected, and keeps 1.48 eV (5.9% of its energy). Nothing else leaves within 173 fs. No bond is left broken or new.", "r²SCAN": 5.9}, {"member": "Kr", "note": "In r²SCAN: The Kr is reflected, and keeps 1.10 eV (4.4% of its energy). Nothing else leaves within 282 fs. No bond is left broken or new.", "r²SCAN": 4.4}, {"member": "Xe", "note": "It's left out, since part of the rebound probably comes from the small cell. Its own record lists a doubt."}]}, {"quantity": "the projectile's greatest depth beneath the host's highest atom, in Å", "methods_and_checks": [{"for": ["H", "F", "Cl"], "about": "Each value is from one trajectory of a neutral atom into a slab at rest, by Born–Oppenheimer dynamics in VASP in the functional that is named. It hasn't been checked against measurements."}, {"for": ["Ne", "Ar", "Kr", "Xe"], "about": "Each value is from one trajectory of a neutral atom into a slab at rest, by Born–Oppenheimer dynamics in VASP in the functional that is named. In r²SCAN this method passed our check against measured scattering and trapping of noble gases on graphite, which doesn't test damage or sputtering."}], "members": [{"member": "H", "note": "Its own record lists a doubt.", "r²SCAN": -0.49}, {"member": "F", "note": "Its own record lists a doubt.", "r²SCAN": -0.82}, {"member": "Ne", "r²SCAN": -0.77}, {"member": "Cl", "r²SCAN": -0.46}, {"member": "Ar", "r²SCAN": -0.75}, {"member": "Kr", "r²SCAN": -0.67}, {"member": "Xe", "note": "Its own record lists a doubt.", "r²SCAN": -0.61}]}, {"quantity": "the greatest kinetic energy of any of the slab's atoms, in eV", "methods_and_checks": [{"for": ["H", "F", "Cl"], "about": "Each value is from one trajectory of a neutral atom into a slab at rest, by Born–Oppenheimer dynamics in VASP in the functional that is named. It hasn't been checked against measurements."}, {"for": ["Ne", "Ar", "Kr", "Xe"], "about": "Each value is from one trajectory of a neutral atom into a slab at rest, by Born–Oppenheimer dynamics in VASP in the functional that is named. In r²SCAN this method passed our check against measured scattering and trapping of noble gases on graphite, which doesn't test damage or sputtering."}], "members": [{"member": "H", "note": "Its own record lists a doubt.", "r²SCAN": 5.62}, {"member": "F", "note": "Its own record lists a doubt.", "r²SCAN": 16.13}, {"member": "Ne", "r²SCAN": 8.37}, {"member": "Cl", "r²SCAN": 12.76}, {"member": "Ar", "r²SCAN": 2.92}, {"member": "Kr", "r²SCAN": 2.52}, {"member": "Xe", "note": "Its own record lists a doubt.", "r²SCAN": 2.03}]}, {"quantity": "the potential energy at the step with the greatest force on the projectile, in eV", "methods_and_checks": ["Single points in VASP on structures from one r²SCAN trajectory for each member, counted from the slab at rest and the projectile far away. All the methods share those structures, and what an impact leaves is partly chance, so their agreement doesn't make a jump between members a trend. No such energy has been checked against a measurement."], "members": [{"member": "H", "note": "Its own record lists a doubt.", "r²SCAN": 22.35, "r²SCAN+rVV10": 22.34, "PBEsol": 22.32, "RPBE": 22.59}, {"member": "F", "note": "Its own record lists a doubt.", "r²SCAN": 14.19, "r²SCAN+rVV10": 14.11, "PBEsol": 13.41, "RPBE": 14.76}, {"member": "Ne", "r²SCAN": 15.35, "r²SCAN+rVV10": 15.26, "PBEsol": 14.71, "RPBE": 15.74}, {"member": "Cl", "r²SCAN": 11.99, "r²SCAN+rVV10": 11.85, "PBEsol": 11.06, "RPBE": 12.44}, {"member": "Ar", "r²SCAN": 12.49, "r²SCAN+rVV10": 12.33, "PBEsol": 11.63, "RPBE": 12.82}, {"member": "Kr", "r²SCAN": 10.29, "r²SCAN+rVV10": 10.1, "PBEsol": 9.42, "RPBE": 10.5}, {"member": "Xe", "note": "Its own record lists a doubt.", "r²SCAN": 9.02, "r²SCAN+rVV10": 8.77, "PBEsol": 8.09, "RPBE": 9.14}], "agreement": {"margin": 0.2, "all methods": {"on_each_member's_sign": {"agree": 7, "disagree": 0}, "on_each_pair's_order": {"agree": 21, "disagree": 0}}, "r²SCAN+rVV10 against r²SCAN": {"on_each_member's_sign": {"agree": 7, "disagree": 0}, "on_each_pair's_order": {"agree": 21, "disagree": 0}, "mean_difference": -0.131, "mean_absolute_difference_as_percent_of_the_mean_size": 1.0, "mean_absolute_difference_in_changes_between_members_as_percent_of_their_mean_size": 1.9}, "PBEsol against r²SCAN": {"on_each_member's_sign": {"agree": 7, "disagree": 0}, "on_each_pair's_order": {"agree": 21, "disagree": 0}, "mean_difference": -0.72, "mean_absolute_difference_as_percent_of_the_mean_size": 5.3, "mean_absolute_difference_in_changes_between_members_as_percent_of_their_mean_size": 6.4}, "RPBE against r²SCAN": {"on_each_member's_sign": {"agree": 7, "disagree": 0}, "on_each_pair's_order": {"agree": 21, "disagree": 0}, "mean_difference": 0.33, "mean_absolute_difference_as_percent_of_the_mean_size": 2.4, "mean_absolute_difference_in_changes_between_members_as_percent_of_their_mean_size": 3.8}}}]}